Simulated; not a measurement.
{"material": "I-42d CdSnAs₂(110) on P-4m2 AlInAs₂(100) [zincblende (110)]", "family": "junctions of semiconductors and insulators", "design": {"substrate": "AlInAs2", "film": "CdSnAs2", "fit": 1}, "method": "One abrupt interface between two stoichiometric slabs in vacuum, at 0 K, with the film strained to the substrate. Indices are on the axes of each space group's standard setting. Each crystal was relaxed beforehand in r²SCAN+rVV10 in VASP. The learned potential PET-MAD ranked its faces and endings, and with D3 chose the arrangement, and but for magnetic metals and some other magnets set the film's thinning and inner displacements and each slab's far face, which DFT holds as they are. r²SCAN+rVV10 in our DFT code (PAW, 480 eV, dipole correction) relaxed up to 6 Å on each side of the interface, and the same atoms of each slab alone, for up to three pairs of endings. The values are those of the pair with the highest work of separation less the cost of its two cuts, which is the potential's less what the bare slabs gain in DFT. Band edges are those of the unstrained bulk crystals in HSE06, plus any spin–orbit shift from r²SCAN in VASP, lined up by the atoms' potentials in each slab's middle, and followed to the interface along any field there.", "check_against_measurements": {"summary": "The valence offsets were compared with published measurements on 103 pairs, whatever face was measured, and the conduction offsets on 40, many of them derived from measured gaps. They were 0.91 and 0.93 eV off (root mean square). Half of the valence offsets were within 0.38 eV, but 19 missed by over 1 eV, and the worst by 3.9 eV. Sorted afterwards, those with a face that is said to be made neutral by a partly filled plane, or with a warning of a field, did no better than predicting no change, and those with a gap of over 6 eV were about 1.2 eV off. The work and the dipole are unchecked. About a fifth of the library was added after this comparison: most of its magnets, ordered alloys and semimetals, every crystal of over 24 atoms, and those with Pr, Nd or a noble gas.", "properties": {"valence offset": {"bar": "missed, with a mean error in a change of 0.92 eV, against a bar of 0.35 and 1.76 for predicting no change", "least_change_taken_as_resolved": "0.95 eV"}, "conduction offset": {"bar": "missed, with a mean error in a change of 0.70 eV, against a bar of 0.35 and 1.42 for predicting no change", "least_change_taken_as_resolved": "0.95 eV"}}}, "known_limit": "Our DFT code often warns that a k-mesh, which is shifted off Γ, lacks the crystal's symmetry. For 107 bulk crystals with that warning, the HSE06 gaps were within 0.1 eV of VASP's. Its effect on the slabs is untested.", "warnings": ["Under this face, AlInAs₂'s ordered cell has planes with unlike shares of In and Al, where a random alloy's are alike. So its bare levels and the values belong to this ordering and ending, and needn't be the alloy's.", "AlInAs₂ is a small ordered cell, which stands for a crystal whose mixed atoms are usually disordered. Its gap and band edges may differ from a random one's by a few tenths of an eV.", "Nothing tests how far the two crystals would react in time, or whether this interface could be grown. Other faces, endings or oxygen contents can give very different values."], "caution": "Some of these results are doubtful; see the notes after them.", "substrate": {"formula": "AlInAs2", "space_group": "P-4m2", "lattice_lengths_A": [4.14, 4.14, 5.898], "face": "(100)", "cells_in_the_ending": 1, "outer_planes_before_relaxing": "AlAs, InAs at 2.1 Å", "on_the_relaxed_bare_face": "each element's outermost atom lies at a depth of 0.0 Å for As, 0.8 Å for Al and 2.2 Å for In", "hse06_gap_eV": 1.4, "r2scan_rvv10_gap_without_spin_orbit_coupling_eV": 1.22, "spin_orbit_coupling_included": true, "bare_ionisation_energy_eV": 5.45, "bare_electron_affinity_eV": 4.05}, "film": {"formula": "CdSnAs2", "space_group": "I-42d", "lattice_lengths_A": [6.121, 6.121, 11.989], "face": "(110)", "cells_in_the_ending": 1, "outer_planes_before_relaxing": "CdSnAs₂, CdSnAs₂ at 2.2 Å", "on_the_relaxed_bare_face": "each element's outermost atom lies at a depth of 0.0 Å for As, 1.0 Å for Sn and 1.0 Å for Cd", "note": "The lattice lengths are the unstrained crystal's, and the bare levels the strained film's.", "hse06_gap_eV": 0.19, "r2scan_rvv10_gap_without_spin_orbit_coupling_eV": 0.05, "spin_orbit_coupling_included": true, "bare_ionisation_energy_eV": 5.04, "bare_electron_affinity_eV": 4.85}, "fit": "1 cell of CdSnAs₂(110) on 2 of AlInAs₂(100), with [1-11] along [011], in 48.8 Å² and 92 atoms; the film is strained by −1.6% and −4.3% in the plane and +2.2% along its normal", "values": {"valence_offset_eV": 0.27, "conduction_offset_eV": -0.94, "work_of_separation_J_per_m2": 1.58, "shortest_distance_across_A": 2.43, "interface_dipole_eV": -0.14, "alignment": "straddling (type I), with the lower conduction edge in CdSnAs₂ and the higher valence edge in CdSnAs₂"}, "standard_errors": {}, "definitions": {"valence_offset_eV": "The film's valence edge less the substrate's.", "conduction_offset_eV": "The film's conduction edge less the substrate's.", "work_of_separation_J_per_m2": "The energy to part the interface into two relaxed slabs, with the film still strained.", "shortest_distance_across_A": "The shortest distance between an atom of the substrate and one of the film.", "interface_dipole_eV": "How far joining raises the film's levels against the substrate's, from where a common vacuum level puts them."}, "search": ["the learned potential PET-MAD, with D3's dispersion, relaxed 32 placings of 2 pairs of endings, and has a work of separation of 1.59 J/m² for this one", "AlInAs₂ ends, before relaxing and in one cell of its face, in AlAs, InAs at 2.1 Å", "CdSnAs₂ ends, before relaxing and in one cell of its face, in CdSnAs₂, CdSnAs₂ at 2.2 Å", "AlInAs₂'s indices are on its ordered cell's axes, and its (100) is the (110) face of its parent zincblende"], "other_endings": ["in the same DFT with AlInAs₂ ending in InAs, AlAs at 2.1 Å, which ranks 0.21 J/m² behind: valence offset +0.28 eV, conduction offset −0.93 eV, dipole −0.02 eV and work of separation 1.37 J/m², with a bare ionisation energy of 5.33 eV for AlInAs₂ and As–In nearest across (its joined cell's furthest atom, of Cd, moved 0.10 Å)"], "bonding": "shortest distance across 2.43 Å (As–Al, the film's atom first); contacts within 1.17 times their covalent radii and 0.7 Å of both atoms' shortest: As–Al 4.1 per nm² at 2.43–2.49 Å, Cd–As 2.0 per nm² at 2.59 Å, Sn–As 2.0 per nm² at 2.63 Å", "structure": {"cell_A": [[4.14, 5.898, 0.0], [-4.14, 5.898, 0.0], [0.0, 0.0, 61.44]], "symbols": "In As Al As In As Al As In As Al As In As Al As In As Al As In As Al As In As Al As In As Al As In As Al As In As Al As In As Al As In As Al As As Cd Sn As As Cd Sn As As Cd Sn As As Cd Sn As As Cd Sn As As Cd Sn As As Cd Sn As As Cd Sn As As Cd Sn As As Cd Sn As As Cd Sn As", "substrate_atoms": 48, "positions_from_the_learned_potential_A": [[-0.0, 11.36, 7.61], [2.07, 4.08, 6.96], [-2.07, 8.85, 9.14], [0.0, 1.6, 9.2], [0.0, 11.78, 11.3], [2.07, 4.27, 11.26], [2.07, 2.95, 13.35], [0.0, 1.6, 13.35], [0.0, 0.0, 15.42], [2.07, 4.3, 15.42], [2.07, 2.95, 17.48], [0.0, 1.6, 17.48], [0.0, 0.0, 19.55], [2.07, 4.3, 19.55], [2.07, 2.95, 21.62], [0.0, 1.6, 21.62], [0.0, 0.0, 23.69], [2.07, 4.3, 23.69], [-2.07, 8.84, 25.74], [-0.01, 1.6, 25.76], [-0.01, 0.03, 27.84], [2.08, 4.3, 27.79], [2.0, 2.97, 29.85], [0.01, 1.59, 29.92], [-0.0, 5.46, 7.61], [-2.07, 4.08, 6.96], [-2.07, 2.95, 9.14], [0.0, 7.5, 9.2], [0.0, 5.88, 11.3], [-2.07, 4.27, 11.26], [2.07, 8.85, 13.35], [0.0, 7.5, 13.35], [0.0, 5.9, 15.42], [-2.07, 4.3, 15.42], [2.07, 8.85, 17.48], [0.0, 7.5, 17.48], [0.0, 5.9, 19.55], [-2.07, 4.3, 19.55], [2.07, 8.85, 21.62], [0.0, 7.5, 21.62], [0.0, 5.9, 23.69], [-2.07, 4.3, 23.69], [2.07, 8.84, 25.76], [-0.0, 7.5, 25.78], [-0.0, 5.88, 27.84], [-2.09, 4.3, 27.83], [-2.02, 2.93, 29.87], [-0.02, 7.52, 29.92], [2.1, 4.19, 54.48], [0.09, 5.49, 53.53], [-0.07, 11.33, 53.57], [-2.08, 4.11, 54.16], [0.1, 1.39, 51.78], [2.08, 3.09, 52.04], [-2.02, 2.89, 51.85], [-0.03, 7.36, 51.75], [-2.06, 4.31, 49.63], [-0.0, 11.76, 49.57], [-0.02, 5.9, 49.6], [2.04, 4.33, 49.65], [-0.02, 7.33, 47.43], [-2.07, 2.97, 47.39], [2.05, 2.95, 47.41], [-0.0, 1.4, 47.39], [2.07, 4.34, 45.21], [0.0, 5.91, 45.21], [4.12, 5.9, 45.19], [-2.09, 4.38, 45.17], [-0.02, 1.43, 43.01], [2.07, 2.97, 42.97], [2.05, 8.85, 42.99], [-0.0, 7.29, 42.96], [-2.07, 4.34, 40.79], [0.0, 0.02, 40.78], [-0.02, 5.9, 40.76], [2.05, 4.38, 40.74], [-0.02, 7.33, 38.58], [-2.07, 2.97, 38.54], [2.05, 2.95, 38.56], [-0.0, 1.4, 38.54], [2.07, 4.35, 36.37], [-0.01, 5.91, 36.38], [-0.0, 11.78, 36.36], [-2.07, 4.34, 36.3], [0.03, 1.43, 34.2], [2.08, 3.02, 34.11], [2.06, 8.8, 34.11], [-0.03, 7.29, 34.15], [-2.09, 4.36, 31.91], [4.08, 5.94, 31.99], [0.05, 5.87, 31.97], [2.09, 4.32, 31.87]], "relaxed_positions_A": [[-0.0, 11.36, 7.61], [2.07, 4.08, 6.96], [-2.07, 8.85, 9.14], [0.0, 1.6, 9.2], [0.0, 11.78, 11.3], [2.07, 4.27, 11.26], [2.07, 2.95, 13.35], [0.0, 1.6, 13.35], [0.0, 0.0, 15.42], [2.07, 4.3, 15.42], [2.07, 2.95, 17.48], [0.0, 1.6, 17.48], [0.0, 0.0, 19.55], [2.07, 4.3, 19.55], [2.07, 2.95, 21.62], [0.0, 1.6, 21.62], [0.0, 0.0, 23.69], [2.07, 4.3, 23.69], [-2.08, 8.84, 25.75], [-0.0, 1.6, 25.76], [-0.01, 0.03, 27.85], [2.08, 4.3, 27.79], [2.0, 2.97, 29.85], [0.01, 1.59, 29.92], [-0.0, 5.46, 7.61], [-2.07, 4.08, 6.96], [-2.07, 2.95, 9.14], [0.0, 7.5, 9.2], [0.0, 5.88, 11.3], [-2.07, 4.27, 11.26], [2.07, 8.85, 13.35], [0.0, 7.5, 13.35], [0.0, 5.9, 15.42], [-2.07, 4.3, 15.42], [2.07, 8.85, 17.48], [0.0, 7.5, 17.48], [0.0, 5.9, 19.55], [-2.07, 4.3, 19.55], [2.07, 8.85, 21.62], [0.0, 7.5, 21.62], [0.0, 5.9, 23.69], [-2.07, 4.3, 23.69], [2.07, 8.85, 25.76], [-0.0, 7.49, 25.78], [-0.0, 5.88, 27.85], [-2.09, 4.3, 27.83], [-2.02, 2.93, 29.88], [-0.02, 7.52, 29.93], [2.11, 4.18, 54.5], [0.1, 5.48, 53.55], [-0.06, 11.32, 53.59], [-2.07, 4.1, 54.18], [0.1, 1.39, 51.8], [2.09, 3.09, 52.06], [-2.01, 2.89, 51.87], [-0.02, 7.35, 51.76], [-2.05, 4.31, 49.65], [0.01, 11.75, 49.59], [-0.01, 5.89, 49.62], [2.05, 4.33, 49.67], [-0.01, 7.32, 47.45], [-2.06, 2.96, 47.41], [2.06, 2.95, 47.43], [0.01, 1.39, 47.41], [2.08, 4.34, 45.23], [0.01, 5.91, 45.22], [4.13, 5.89, 45.21], [-2.08, 4.37, 45.19], [-0.01, 1.42, 43.02], [2.08, 2.96, 42.99], [2.06, 8.84, 43.01], [0.01, 7.29, 42.98], [-2.06, 4.34, 40.81], [0.01, 0.01, 40.8], [-0.01, 5.89, 40.78], [2.06, 4.37, 40.76], [-0.01, 7.32, 38.6], [-2.06, 2.96, 38.56], [2.06, 2.95, 38.58], [0.01, 1.39, 38.55], [2.07, 4.35, 36.39], [-0.01, 5.91, 36.39], [-0.0, 11.78, 36.38], [-2.08, 4.33, 36.3], [0.03, 1.42, 34.23], [2.08, 3.02, 34.12], [2.06, 8.79, 34.12], [-0.03, 7.28, 34.15], [-2.09, 4.36, 31.91], [4.09, 5.95, 32.01], [0.06, 5.86, 31.97], [2.09, 4.31, 31.87]], "largest_force_eV_per_A": 0.014}, "notes_on_the_results": {"warnings": ["r²SCAN inverts CdSnAs₂'s bands, at least with spin–orbit coupling, so its shifts are those of its p and s levels at Γ, which were told apart once beforehand. Its edges are less sure for that."]}, "run_times": ["structure search with the learned potential PET-MAD and D3 (92 atoms): 113 s on 16 vCPUs (Intel Xeon).", "r²SCAN+rVV10 potentials and edges of a bulk crystal in our DFT code, 2 runs (4 to 8 atoms): 4 to 7 s each on 16 vCPUs (AMD EPYC).", "HSE06 band edges of a bulk crystal in our DFT code, 2 runs (4 to 8 atoms): 7 to 13 s each on 16 vCPUs (AMD EPYC).", "r²SCAN+rVV10 relaxation of a slab in our DFT code, 5 runs (44 to 92 atoms): 42 to 314 s each on 16 vCPUs (AMD EPYC).", "r²SCAN+rVV10 single point of a slab in our DFT code, 5 runs (44 to 92 atoms): 40 to 182 s each on 16 vCPUs (AMD EPYC)."]}